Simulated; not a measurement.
{"material": "Fm-3m K₂Te(110) on Fd-3m MgAl₂O₄(110)", "family": "junctions of semiconductors and insulators", "design": {"substrate": "MgAl2O4", "film": "K2Te", "fit": 1}, "method": "One abrupt interface between two stoichiometric slabs in vacuum, at 0 K, with the film strained to the substrate. Indices are on the axes of each space group's standard setting. Each crystal was relaxed beforehand in r²SCAN+rVV10 in VASP. The learned potential PET-MAD ranked its faces and endings, and with D3 chose the arrangement, and but for magnetic metals and some other magnets set the film's thinning and inner displacements and each slab's far face, which DFT holds as they are. r²SCAN+rVV10 in our DFT code (PAW, 480 eV, dipole correction) relaxed up to 6 Å on each side of the interface, and the same atoms of each slab alone, for up to three pairs of endings. The values are those of the pair with the highest work of separation less the cost of its two cuts, which is the potential's less what the bare slabs gain in DFT. Band edges are those of the unstrained bulk crystals in HSE06, plus any spin–orbit shift from r²SCAN in VASP, lined up by the atoms' potentials in each slab's middle, and followed to the interface along any field there.", "check_against_measurements": {"summary": "The valence offsets were compared with published measurements on 103 pairs, whatever face was measured, and the conduction offsets on 40, many of them derived from measured gaps. They were 0.91 and 0.93 eV off (root mean square). Half of the valence offsets were within 0.38 eV, but 19 missed by over 1 eV, and the worst by 3.9 eV. Sorted afterwards, those with a face that is said to be made neutral by a partly filled plane, or with a warning of a field, did no better than predicting no change, and those with a gap of over 6 eV were about 1.2 eV off. The work and the dipole are unchecked. About a fifth of the library was added after this comparison: most of its magnets, ordered alloys and semimetals, every crystal of over 24 atoms, and those with Pr, Nd or a noble gas.", "properties": {"valence offset": {"bar": "missed, with a mean error in a change of 0.92 eV, against a bar of 0.35 and 1.76 for predicting no change", "least_change_taken_as_resolved": "0.95 eV"}, "conduction offset": {"bar": "missed, with a mean error in a change of 0.70 eV, against a bar of 0.35 and 1.42 for predicting no change", "least_change_taken_as_resolved": "0.95 eV"}}}, "known_limit": "Our DFT code often warns that a k-mesh, which is shifted off Γ, lacks the crystal's symmetry. For 107 bulk crystals with that warning, the HSE06 gaps were within 0.1 eV of VASP's. Its effect on the slabs is untested.", "warnings": ["Nothing tests how far the two crystals would react in time, or whether this interface could be grown. Other faces, endings or oxygen contents can give very different values."], "caution": "Some of these results are doubtful; see the notes after them.", "substrate": {"formula": "MgAl2O4", "space_group": "Fd-3m", "lattice_lengths_A": [8.062, 8.062, 8.062], "face": "(110)", "cells_in_the_ending": 1, "outer_planes_before_relaxing": "AlO, O at 0.3 Å, Mg₂Al₂O₄ at 1.6 Å, Al₂O₂ at 2.9 Å (the cut goes through a plane of Al₂O₂, and leaves it partly filled, with AlO)", "on_the_relaxed_bare_face": "each element's outermost atom lies at a depth of 0.0 Å for O, 0.3 Å for Al and 1.2 Å for Mg", "hse06_gap_eV": 7.27, "r2scan_rvv10_gap_without_spin_orbit_coupling_eV": 6.22, "spin_orbit_coupling_included": false, "bare_ionisation_energy_eV": 8.0, "bare_electron_affinity_eV": 0.73}, "film": {"formula": "K2Te", "space_group": "Fm-3m", "lattice_lengths_A": [8.131, 8.131, 8.131], "face": "(110)", "cells_in_the_ending": 1, "outer_planes_before_relaxing": "K₂Te, K₂Te at 2.9 Å", "on_the_relaxed_bare_face": "each element's outermost atom lies at a depth of 0.0 Å for K and 0.1 Å for Te", "note": "The lattice lengths are the unstrained crystal's, and the bare levels the strained film's.", "hse06_gap_eV": 2.78, "r2scan_rvv10_gap_without_spin_orbit_coupling_eV": 2.53, "spin_orbit_coupling_included": true, "bare_ionisation_energy_eV": 4.51, "bare_electron_affinity_eV": 1.72}, "fit": "1 cell of K₂Te(110) on 1 of MgAl₂O₄(110), with [1-10] along [1-10], in 46.0 Å² and 119 atoms; the film is strained by −0.9% and −0.9% in the plane and +0.8% along its normal", "values": {"valence_offset_eV": 1.98, "conduction_offset_eV": -2.51, "work_of_separation_J_per_m2": 0.77, "shortest_distance_across_A": 2.5, "interface_dipole_eV": -1.52, "alignment": "straddling (type I), with the lower conduction edge in K₂Te and the higher valence edge in K₂Te"}, "standard_errors": {}, "definitions": {"valence_offset_eV": "The film's valence edge less the substrate's.", "conduction_offset_eV": "The film's conduction edge less the substrate's.", "work_of_separation_J_per_m2": "The energy to part the interface into two relaxed slabs, with the film still strained.", "shortest_distance_across_A": "The shortest distance between an atom of the substrate and one of the film.", "interface_dipole_eV": "How far joining raises the film's levels against the substrate's, from where a common vacuum level puts them."}, "search": ["the learned potential PET-MAD, with D3's dispersion, relaxed 32 placings, and has a work of separation of 0.80 J/m² for this one", "MgAl₂O₄ ends, before relaxing and in one cell of its face, in AlO, O at 0.3 Å, Mg₂Al₂O₄ at 1.6 Å, Al₂O₂ at 2.9 Å (the cut goes through a plane of Al₂O₂, and leaves it partly filled, with AlO)", "K₂Te ends, before relaxing and in one cell of its face, in K₂Te, K₂Te at 2.9 Å"], "other_endings": [], "bonding": "shortest distance across 2.50 Å (K–O, the film's atom first); contacts within 1.17 times their covalent radii and 0.7 Å of both atoms' shortest: K–O 4.4 per nm² at 2.50–2.57 Å, Te–Al 2.2 per nm² at 2.81 Å", "structure": {"cell_A": [[5.7, 0.0, 0.0], [0.0, 8.062, 0.0], [0.0, 0.0, 53.76]], "symbols": "O Al O Mg Mg Al Al O O O O O O Al Al O O Mg Mg Al Al O O O O O O Al Al O O Mg Mg Al Al O O O O O O Al Al O O Mg Mg Al Al O O O O O O Al Al O O Mg Mg Al Al O O O O O O Al Al O O Mg Mg Al Al O O O O O O Al Al O O Mg Mg Al Al O O O O O Al O K K Te K K Te K K Te K K Te K K Te K K Te K K Te", "substrate_atoms": 98, "positions_from_the_learned_potential_A": [[3.7, 4.55, 7.25], [3.01, 3.0, 7.59], [2.93, 1.2, 7.46], [2.95, 5.98, 8.45], [5.48, 4.13, 8.51], [1.57, 0.89, 8.73], [4.17, 0.88, 8.88], [4.21, 2.74, 8.92], [4.38, 7.2, 8.77], [1.48, 2.97, 8.52], [1.4, 7.17, 8.66], [2.78, 1.15, 10.08], [0.07, 0.91, 9.79], [0.06, 6.99, 9.95], [2.87, 3.04, 10.22], [2.86, 4.9, 10.2], [0.0, 5.12, 10.17], [0.01, 1.99, 11.46], [2.85, 7.97, 11.56], [4.29, 5.06, 11.5], [1.42, 5.05, 11.48], [1.26, 6.92, 11.49], [1.56, 3.14, 11.52], [4.46, 6.94, 11.51], [4.14, 3.13, 11.57], [5.7, 5.15, 12.77], [2.85, 4.93, 12.77], [2.85, 3.02, 12.92], [5.7, 7.05, 12.92], [0.0, 0.9, 13.08], [2.85, 1.12, 13.08], [2.85, 6.05, 14.35], [5.7, 4.03, 14.35], [1.43, 1.01, 14.35], [4.28, 1.01, 14.35], [4.12, 2.91, 14.35], [4.43, 7.16, 14.35], [1.58, 2.91, 14.35], [1.27, 7.16, 14.35], [2.85, 1.12, 15.62], [5.7, 0.9, 15.62], [0.0, 7.05, 15.77], [2.85, 3.02, 15.77], [2.85, 4.93, 15.93], [5.7, 5.15, 15.93], [5.7, 2.02, 17.2], [2.85, 0.0, 17.2], [4.28, 5.04, 17.2], [1.43, 5.04, 17.2], [1.27, 6.95, 17.2], [1.58, 3.13, 17.2], [4.43, 6.95, 17.2], [4.12, 3.13, 17.2], [0.0, 5.15, 18.47], [2.85, 4.93, 18.47], [2.85, 3.02, 18.62], [0.0, 7.05, 18.62], [5.7, 0.9, 18.78], [2.85, 1.12, 18.78], [2.85, 6.05, 20.05], [0.0, 4.03, 20.05], [1.43, 1.01, 20.05], [4.28, 1.01, 20.05], [4.12, 2.91, 20.05], [4.43, 7.16, 20.05], [1.58, 2.91, 20.05], [1.27, 7.16, 20.05], [2.85, 1.12, 21.32], [0.0, 0.9, 21.32], [0.0, 7.05, 21.47], [2.85, 3.02, 21.47], [2.85, 4.93, 21.63], [0.0, 5.15, 21.63], [0.0, 2.01, 22.92], [2.85, 7.96, 22.81], [4.29, 5.05, 22.9], [1.42, 5.04, 22.91], [1.26, 6.92, 22.91], [1.56, 3.14, 22.87], [4.46, 6.94, 22.91], [4.13, 3.14, 22.85], [0.0, 5.11, 24.24], [2.86, 4.92, 24.18], [2.84, 3.04, 24.22], [0.06, 6.98, 24.45], [0.07, 0.91, 24.57], [2.81, 1.13, 24.28], [2.96, 6.0, 25.85], [5.5, 4.07, 25.9], [1.59, 0.9, 25.61], [4.17, 0.91, 25.48], [4.18, 2.74, 25.55], [4.41, 7.24, 25.68], [1.53, 2.94, 25.72], [1.4, 7.18, 25.72], [2.93, 1.14, 26.9], [2.89, 3.03, 26.93], [3.72, 4.62, 27.08], [4.3, 1.17, 46.5], [4.29, 4.92, 46.51], [1.44, 3.04, 46.43], [1.44, 5.05, 43.64], [1.44, 1.04, 43.64], [4.29, 7.07, 43.74], [4.3, 1.02, 40.79], [4.3, 5.06, 40.79], [1.45, 3.04, 40.79], [1.45, 5.05, 37.9], [1.45, 1.03, 37.9], [4.3, 7.07, 37.9], [4.3, 1.02, 35.0], [4.3, 5.06, 35.0], [1.45, 3.04, 35.0], [1.45, 5.08, 32.17], [1.46, 1.03, 32.1], [4.3, 7.09, 32.14], [4.37, 0.52, 28.95], [4.25, 4.84, 29.54], [1.37, 2.99, 29.26]], "relaxed_positions_A": [[3.7, 4.55, 7.25], [3.01, 3.0, 7.59], [2.93, 1.2, 7.46], [2.95, 5.98, 8.45], [5.48, 4.13, 8.51], [1.57, 0.89, 8.73], [4.17, 0.88, 8.88], [4.21, 2.74, 8.92], [4.38, 7.2, 8.77], [1.48, 2.97, 8.52], [1.4, 7.17, 8.66], [2.78, 1.15, 10.08], [0.07, 0.91, 9.79], [0.06, 6.99, 9.95], [2.87, 3.04, 10.22], [2.86, 4.9, 10.2], [0.0, 5.12, 10.17], [0.01, 1.99, 11.46], [2.85, 7.97, 11.56], [4.29, 5.06, 11.5], [1.42, 5.05, 11.48], [1.26, 6.92, 11.49], [1.56, 3.14, 11.52], [4.46, 6.94, 11.51], [4.14, 3.13, 11.57], [5.7, 5.15, 12.77], [2.85, 4.93, 12.77], [2.85, 3.02, 12.92], [5.7, 7.05, 12.92], [0.0, 0.9, 13.08], [2.85, 1.12, 13.08], [2.85, 6.05, 14.35], [5.7, 4.03, 14.35], [1.43, 1.01, 14.35], [4.28, 1.01, 14.35], [4.12, 2.91, 14.35], [4.43, 7.16, 14.35], [1.58, 2.91, 14.35], [1.27, 7.16, 14.35], [2.85, 1.12, 15.62], [5.7, 0.9, 15.62], [0.0, 7.05, 15.77], [2.85, 3.02, 15.77], [2.85, 4.93, 15.93], [5.7, 5.15, 15.93], [5.7, 2.02, 17.2], [2.85, 0.0, 17.2], [4.28, 5.04, 17.2], [1.43, 5.04, 17.2], [1.27, 6.95, 17.2], [1.58, 3.13, 17.2], [4.43, 6.95, 17.2], [4.12, 3.13, 17.2], [0.0, 5.15, 18.47], [2.85, 4.93, 18.47], [2.85, 3.02, 18.62], [0.0, 7.05, 18.62], [5.7, 0.9, 18.78], [2.85, 1.12, 18.78], [2.85, 6.05, 20.05], [0.0, 4.03, 20.05], [1.43, 1.01, 20.05], [4.28, 1.01, 20.05], [4.12, 2.91, 20.05], [4.43, 7.16, 20.05], [1.58, 2.91, 20.05], [1.27, 7.16, 20.05], [2.85, 1.12, 21.32], [0.0, 0.9, 21.32], [0.0, 7.05, 21.47], [2.85, 3.02, 21.47], [2.85, 4.93, 21.63], [0.0, 5.15, 21.63], [0.0, 2.01, 22.93], [2.85, 7.96, 22.81], [4.28, 5.05, 22.91], [1.42, 5.04, 22.91], [1.26, 6.92, 22.91], [1.57, 3.14, 22.87], [4.46, 6.94, 22.91], [4.13, 3.13, 22.86], [0.0, 5.11, 24.24], [2.86, 4.92, 24.18], [2.84, 3.04, 24.23], [0.06, 6.98, 24.46], [0.07, 0.9, 24.57], [2.81, 1.13, 24.29], [2.97, 5.99, 25.87], [5.5, 4.07, 25.9], [1.59, 0.89, 25.62], [4.17, 0.9, 25.49], [4.18, 2.74, 25.55], [4.42, 7.23, 25.69], [1.53, 2.94, 25.73], [1.41, 7.17, 25.73], [2.94, 1.15, 26.91], [2.9, 3.02, 26.93], [3.71, 4.61, 27.1], [4.29, 1.17, 46.55], [4.29, 4.93, 46.55], [1.44, 3.05, 46.47], [1.44, 5.05, 43.68], [1.44, 1.04, 43.68], [4.29, 7.08, 43.78], [4.29, 1.03, 40.84], [4.29, 5.06, 40.84], [1.44, 3.05, 40.84], [1.44, 5.06, 37.94], [1.44, 1.03, 37.94], [4.29, 7.08, 37.94], [4.29, 1.03, 35.04], [4.29, 5.06, 35.04], [1.44, 3.05, 35.04], [1.44, 5.07, 32.18], [1.45, 1.03, 32.13], [4.29, 7.08, 32.18], [4.32, 0.52, 28.99], [4.24, 4.85, 29.53], [1.36, 2.98, 29.29]], "largest_force_eV_per_A": 0.026}, "notes_on_the_results": {"warnings": ["MgAl₂O₄'s bare levels, and so the dipole, are those of its partly filled plane, and may be far from a real surface's. So may the line-up, where the crystals hardly bond."]}, "run_times": ["structure search with the learned potential PET-MAD and D3 (119 atoms): 422 s on 16 vCPUs (AMD EPYC).", "r²SCAN+rVV10 potentials and edges of a bulk crystal in our DFT code, 2 runs (3 to 14 atoms): 4 to 7 s each on 16 vCPUs (AMD EPYC).", "HSE06 band edges of a bulk crystal in our DFT code, 2 runs (3 to 14 atoms): 6 to 11 s each on 16 vCPUs (AMD EPYC, Intel Xeon).", "r²SCAN+rVV10 relaxation of a slab in our DFT code, 3 runs (21 to 119 atoms): 16 to 128 s each on 16 vCPUs (AMD EPYC).", "r²SCAN+rVV10 single point of a slab in our DFT code, 3 runs (21 to 119 atoms): 16 to 96 s each on 16 vCPUs (AMD EPYC, Intel Xeon)."]}